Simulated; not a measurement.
{"formula": "Ba2Ag5BiS6", "space_group": "C2/m", "property": "dielectric response", "method": {"name": "r²SCAN perturbation theory, at 0 K", "program": "dft", "known_error": "In our tests of r²SCAN on salts of Pb or Bi, without spin–orbit coupling, no electronic permittivity under 10 was compared with a measurement."}, "notes": ["The indices and the reflectance, at normal incidence, hold well below the gap and above the vibrations, and the polarisability is by Clausius and Mossotti's relation. A single permittivity is a mean over directions, and the single index and the reflectance follow from the mean electronic permittivity. The principal indices are listed lowest first, and the birefringence is their spread.", "Tensors have x along a and y in the plane of a and b, and a Born tensor is that of the atom at its site's listed position, with a row for each direction of the field. An element's sites are numbered in the structure's order.", "The listed frequencies are harmonic, at Γ and transverse, with each degenerate set given once, and a negative one is imaginary. Stability away from Γ wasn't calculated.", "The remaining notes are on the crystal's structure and ground state.", "r²SCAN puts Cu's and Ag's filled d levels too high, so such a compound's gap is typically 0.6 to 1.1 eV too narrow, and can close.", "With spin–orbit coupling a gap in r²SCAN is usually too narrow, so it needn't be nearer the real one than the gap without."], "caution": "Some of these results are doubtful; see the notes after them.", "structure": {"cell": {"a": 13.857, "b": 4.235, "c": 11.358, "beta": 95.27}, "sites": [["Ag", "2a", 0, 0, 0], ["Ag", "4i", 0.018, 0, 0.2483], ["Ag", "4i", 0.3549, 0, 0.0381], ["Ba", "4i", 0.2535, 0, 0.7053], ["Bi", "2d", 0, 0.5, 0.5], ["S", "4i", 0.1305, 0, 0.4508], ["S", "4i", 0.1597, 0, 0.1002], ["S", "4i", 0.4131, 0, 0.2628]], "relaxed_in": "r²SCAN", "starting_structure": "a guess, made by putting other elements into another crystal's structure, and relaxing or resizing it with learned potentials"}, "values": {"static_permittivity": null, "electronic_permittivity": 7.62, "ionic_permittivity": null, "refractive_index": 2.76, "principal_refractive_indices": [2.644, 2.735, 2.895], "birefringence": 0.251, "reflectance_below_the_gap": 0.219, "electronic_polarisability_Å3_per_formula_unit": 54.5, "static_permittivity_tensor": null, "electronic_permittivity_tensor": [[7.15, 0, 0.44], [0, 7.48, 0], [0.44, 0, 8.23]], "born_charges_e": [{"site": "Ag1", "mean": 0.77, "tensor": [[0.96, 0, 0.45], [0, 0.35, 0], [0.14, 0, 1.01]]}, {"site": "Ag2", "mean": 1.02, "tensor": [[0.8, 0, -0.28], [0, 1.16, 0], [-0.22, 0, 1.11]]}, {"site": "Ag3", "mean": 1.28, "tensor": [[1.09, 0, 0.09], [0, 1.19, 0], [0.23, 0, 1.55]]}, {"site": "Ba", "mean": 2.94, "tensor": [[3.36, 0, 0.15], [0, 2.78, 0], [0.32, 0, 2.68]]}, {"site": "Bi", "mean": 5.14, "tensor": [[3.26, 0, 0.5], [0, 6.61, 0], [0.78, 0, 5.55]]}, {"site": "S1", "mean": -3.04, "tensor": [[-2.71, 0, 0.39], [0, -4.06, 0], [0.23, 0, -2.33]]}, {"site": "S2", "mean": -2.3, "tensor": [[-2.25, 0, -0.22], [0, -2.11, 0], [-0.32, 0, -2.55]]}, {"site": "S3", "mean": -2.86, "tensor": [[-2.39, 0, -0.62], [0, -2.44, 0], [-0.7, 0, -3.74]]}], "infrared_active_frequencies_cm-1": [-24, 30, 31, 58, 60, 60, 78, 79, 86, 96, 97, 104, 121, 145, 165, 168, 187, 201, 215, 227, 321], "permittivity_that_each_adds": null, "other_optical_frequencies_cm-1": [34, 46, 53, 56, 71, 77, 81, 91, 99, 171, 175, 196, 198, 215, 224, 229, 254, 284], "highest_polar_longitudinal_frequency_cm-1": 330}, "ground_state": {"method": "r²SCAN", "program": "dft", "energy_above_hull_meV_per_atom": 0, "magnetic_order": "none"}, "notes_on_the_results": {"notes": ["The static permittivity is too unsure to count as a result. A vibration at Γ is imaginary, at 24i cm⁻¹, so in r²SCAN the crystal would distort, unless zero-point motion or heat holds it. The ions' response holds only at a minimum. Moving the atoms along the vibration at 24i cm⁻¹ would lower the space group to C2. From the electrons and the real vibrations alone, the static permittivity would be 33.5 along b, and from 18.0 to 29.4 in the plane of a and c, with a mean of 27.0. That leaves out a polar vibration that came out imaginary or at zero, so a real crystal's value may be far higher for a field along that vibration's dipole.", "The lowest optical vibration's kinetic energy is 71% Bi and 17% S, and the highest one's 75% S and 25% Ag.", "By site, the lowest vibration's kinetic energy is 71% Bi and 15% S1.", "The structure's symmetry forbids piezoelectricity."]}, "run_times": {"this_property": ["r²SCAN DFPT Γ-point phonons, permittivity and Born charges with their ground state (14 atoms, 60 k-points, further k-points of its own for the field's response): 1.8 min on 16 vCPUs (AMD EPYC).", "r²SCAN DFPT Γ-point phonons with their ground state (14 atoms, 200 k-points): 1.7 min on 16 vCPUs (AMD EPYC).", "Together these used 56 vCPU-minutes."]}}